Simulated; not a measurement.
{"formula": "Rb2VS3", "space_group": "C2/m", "property": "band gap", "method": {"name": "HSE06, without phonons or spin–orbit coupling, but for the values that name the coupling", "program": "dft", "known_error": "We have no test on such crystals, and in our tests on other compounds of early transition metals HSE06 was usually wider than the measured gap, mostly an edge of absorption, by 0.4 to 1.0 eV."}, "notes": ["HSE06's band edges were sought on its k-mesh, at points where the ground state's bands lie at or near their edges, and where its own levels pointed to a narrower gap. So a place that symmetry doesn't fix is usually taken from those bands, and is only rough.", "Coordinates of k are in the reciprocal axes of the conventional cell."], "values": {"band_gap_eV": 2.02, "gap_type": "indirect", "valence_top_at": "zone-boundary point k = (0.5, 0.5, −0.5)", "conduction_bottom_at": "Γ", "least_direct_gap_eV": 2.17, "least_direct_gap_at": "near k = (0.01, 0.45, −0.01)", "band_gap_with_spin_orbit_eV": 2.02}, "structure": {"cell": {"a": 13.144, "b": 6.922, "c": 9.516, "beta": 125.24}, "sites": [["Rb", "4i", 0.0833, 0, 0.3583], ["Rb", "4i", 0.2946, 0, 0.1832], ["V", "4i", 0.3931, 0, 0.8341], ["S", "4g", 0, 0.2472, 0], ["S", "4i", 0.2086, 0, 0.7755], ["S", "4i", 0.3935, 0, 0.609]], "relaxed_in": "r²SCAN+rVV10", "starting_structure": "a guess, made by putting other elements into another crystal's structure, and relaxing or resizing it with learned potentials"}, "ground_state": {"method": "r²SCAN+rVV10", "program": "dft", "energy_above_hull_meV_per_atom": 3, "band_gap_eV": 0.86, "magnetic_order": "none"}, "notes_on_the_results": {"notes": ["Spin–orbit coupling doesn't change the gap in r²SCAN on this structure, and so is taken not to change HSE06's.", "The remaining notes are on the crystal's structure and ground state.", "The crystal's relaxation began in space group P-1 with 12 atoms in the primitive cell, and ended within 0.03 Å of the higher symmetry of space group C2/m."]}, "run_times": {"this_property": ["HSE06 single point with band energies (12 atoms, 48 k-points, bands at 7 k-points): 31 s on 32 vCPUs (Intel Xeon).", "r²SCAN single point (12 atoms, 36 k-points): 21 s on 4 vCPUs (Intel Xeon).", "r²SCAN single point (12 atoms, 120 k-points): 20 s on 16 vCPUs (Intel Xeon).", "r²SCAN single point with band energies, 3 runs (12 atoms, 80 k-points): from 9 s (bands at 15 k-points) to 23 s (bands at 66 k-points) on 16 vCPUs (Intel Xeon), summing to 49 s.", "r²SCAN+SOC single point with band energies (12 atoms, 48 k-points, with a search for the band edges over many further k-points): 13 s on 16 vCPUs (Intel Xeon).", "Together these used 40 vCPU-minutes.", "Of these, the runs added for a study of the band edges with spin–orbit coupling (methods run: r²SCAN, r²SCAN+SOC) used 23 vCPU-minutes.", "A calculation may also rest on runs that weren't added for it."]}}